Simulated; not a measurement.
{"material": "Fd-3m LaRh₂(111) on P6₃mc BeO(0001)A", "family": "metals on semiconductors and insulators", "design": {"substrate": "BeO", "film": "LaRh2", "fit": 1}, "method": "One abrupt interface between two stoichiometric slabs in vacuum, at 0 K, with the film strained to the substrate. Indices are on the axes of each space group's standard setting. Each crystal was relaxed beforehand in r²SCAN+rVV10 in VASP. The learned potential PET-MAD ranked its faces and endings, and with D3 chose the arrangement, and but for magnetic metals and some other magnets set the film's thinning and inner displacements and each slab's far face, which DFT holds as they are. r²SCAN+rVV10 in our DFT code (PAW, 480 eV, dipole correction) relaxed up to 6 Å on each side of the interface, and the same atoms of each slab alone, for up to three pairs of endings. The values are those of the pair with the highest work of separation less the cost of its two cuts, which is the potential's less what the bare slabs gain in DFT. Band edges are those of the unstrained bulk crystals in HSE06, plus any spin–orbit shift from r²SCAN in VASP, lined up by the atoms' potentials in each slab's middle, and followed to the interface along any field there.", "check_against_measurements": {"summary": "The barriers were compared with published measurements on 249 pairs, whatever face was measured and with a pair's two barriers related by its measured gap, and were 0.45 eV off for electrons and 0.53 for holes (root mean square), with the largest misses on wide gaps. Their differences between two substrates under one metal beat predicting none, though for electrons only narrowly without the gaps of over 5 eV, but those between two metals on one substrate didn't: they were 0.44 eV off against 0.38, though 70% of those measured at 0.2 eV or more had the right sign. The works were compared with those of 62 pairs, mostly from liquid drops on ceramics or glass and then raised by 28% (the median by which the solid metals' calculated surface energies exceed their liquids' measured surface tensions), and were 0.76 J/m² too high on average, most of all on nitrides, SiC and diamond, and their differences were worse than predicting none (1.04 against 0.54 J/m²). The dipole is unchecked. Where two metals' barriers were calculated to differ by 0.65 eV or more, the measured difference was typically a third of that, so a ranking of metals is the calculation's, and may not hold in real contacts. The 25 electron barriers that were calculated at 0.6 eV or less, with 1.5 eV or more for holes, were 0.5 eV too low on average. About a fifth of the library was added after this comparison: most of its magnets, ordered alloys and semimetals, every crystal of over 24 atoms, and those with Pr, Nd or a noble gas. Eleven electron barriers with those metals, seven of them Cr's, were then 0.77 eV off, or 0.43 without Cr on BN, which was 2.2 eV too low. Three more were stopped unfinished.", "properties": {"electron barrier": {"bar": "missed, with an error in a change of substrate of 0.63 eV, against a bar of 0.40 and 1.31 for predicting no change", "least_change_taken_as_resolved": "0.65 eV"}, "hole barrier": {"bar": "missed, with an error in a change of substrate of 0.80 eV, against a bar of 0.40 and 1.71 for predicting no change", "least_change_taken_as_resolved": "0.8 eV"}}, "failed": {"a barrier's change between two metals on one substrate": "an error of 0.44 eV, against a bar of 0.40 and 0.38 for predicting no change", "work of separation": "an error in a change of 1.04 J/m², against a bar of 0.45 and 0.54 for predicting no change"}}, "known_limit": "Against measurements of liquid metals on crystals with a gap, this method's works of separation did worse than predicting no change. They are those of ideal, clean faces, and can be many times the measured ones, above all on diamond, SiC and nitrides.", "warnings": ["Nothing tests how far the two crystals would react in time, or whether this interface could be grown. Other faces, endings or oxygen contents can give very different values."], "caution": "Some of these results are doubtful; see the notes after them.", "substrate": {"formula": "BeO", "space_group": "P6_3mc", "lattice_lengths_A": [2.689, 2.689, 4.366], "face": "(0001)A", "cells_in_the_ending": 4, "outer_planes_before_relaxing": "Be₃, O₄ at 0.5 Å, Be₄ at 2.2 Å, O₄ at 2.7 Å", "on_the_relaxed_bare_face": "each element's outermost atom lies at a depth of 0.0 Å for Be and 0.2 Å for O", "hse06_gap_eV": 9.59, "r2scan_rvv10_gap_without_spin_orbit_coupling_eV": 8.51, "spin_orbit_coupling_included": false, "bare_ionisation_energy_eV": 7.41, "bare_electron_affinity_eV": -2.18}, "film": {"formula": "LaRh2", "space_group": "Fd-3m", "lattice_lengths_A": [7.628, 7.628, 7.628], "face": "(111)", "cells_in_the_ending": 1, "outer_planes_before_relaxing": "Rh, La at 0.6 Å, Rh₃ at 2.2 Å", "on_the_relaxed_bare_face": "each element's outermost atom lies at a depth of 0.0 Å for Rh and 0.3 Å for La", "note": "The lattice lengths are the unstrained crystal's, and the bare levels the strained film's.", "bare_work_function_eV": 3.05}, "fit": "1 cell of LaRh₂(111) on 4 of BeO(0001)A, with [01-1] along [11-20], in 25.0 Å² and 90 atoms; the film is strained by −0.3% and −0.3% in the plane and +0.3% along its normal", "values": {"electron_barrier_eV": 4.76, "hole_barrier_eV": 4.83, "work_of_separation_J_per_m2": 2.21, "shortest_distance_across_A": 2.18, "interface_dipole_eV": 0.48}, "standard_errors": {"work_of_separation_J_per_m2": 0.08, "electron_barrier_eV": 0.16, "hole_barrier_eV": 0.16, "interface_dipole_eV": 0.48, "shortest_distance_across_A": 0.14}, "definitions": {"electron_barrier_eV": "The substrate's conduction edge less the Fermi level.", "hole_barrier_eV": "The Fermi level less the substrate's valence edge.", "work_of_separation_J_per_m2": "The energy to part the interface into two relaxed slabs, with the film still strained.", "shortest_distance_across_A": "The shortest distance between an atom of the substrate and one of the film.", "interface_dipole_eV": "How far joining raises the film's levels against the substrate's, from where a common vacuum level puts them.", "standard_errors": "Rough allowances for tied endings, a field in a slab, charge in r²SCAN's bands or a semimetal's gap on the k-mesh. They aren't statistical, and leave out the method's own error."}, "search": ["the learned potential PET-MAD, with D3's dispersion, relaxed 64 placings of 4 pairs of endings, and has a work of separation of 2.55 J/m² for this one", "BeO(0001)A is made neutral by a partly filled outer plane, and ends, before relaxing and in 4 cells of its face, in Be₃, O₄ at 0.5 Å, Be₄ at 2.2 Å, O₄ at 2.7 Å", "LaRh₂ ends, before relaxing and in one cell of its face, in Rh, La at 0.6 Å, Rh₃ at 2.2 Å"], "other_endings": ["in the same DFT with LaRh₂ ending in La, Rh₃ at 1.7 Å, which ranks 0.16 J/m² behind: electron barrier 4.82 eV, hole barrier 4.77 eV, dipole −0.44 eV and work of separation 2.05 J/m², with a bare work function of 2.20 eV for LaRh₂ and La–O nearest across (its joined cell's furthest atom, of La, moved 0.31 Å; less sure, for a field in a slab and states deep in a bare slab's gap)", "in the same DFT with BeO ending in O, Be₄ at 1.7 Å, O₄ at 2.2 Å, which ranks 1.18 J/m² behind: electron barrier 4.18 eV, hole barrier 5.42 eV, dipole −1.39 eV and work of separation 1.49 J/m², with a bare ionisation energy of 9.86 eV for BeO and Rh–O nearest across (its joined cell's furthest atom, of O, moved 1.43 Å; less sure, for a field in a slab, states deep in a bare slab's gap, a rearranged joined cell and a rearranged bare slab)", "another pair of endings ties with the first, in this ranking or in the potential's alone, so its values could have come first"], "bonding": "shortest distance across 2.18 Å (Rh–O, the film's atom first); contacts within 1.17 times their covalent radii and 0.7 Å of both atoms' shortest: Rh–O 4.0 per nm² at 2.18 Å, Rh–Be 12.0 per nm² at 2.34 Å, La–O 12.0 per nm² at 2.58 Å", "structure": {"cell_A": [[5.377, 0.0, 0.0], [-2.689, 4.657, 0.0], [0.0, 0.0, 46.08]], "symbols": "Be O O O O Be Be Be Be O O O O Be Be Be Be O O O O Be Be Be Be O O O O Be Be Be Be O O O O Be Be Be Be O O O O Be Be Be Be O O O O Be Be Be Be O O O O Be Be Be Be O O O O Be Be Be La Rh Rh Rh La Rh La Rh Rh Rh La Rh La Rh Rh Rh La Rh", "substrate_atoms": 72, "positions_from_the_learned_potential_A": [[-1.34, 2.33, 6.79], [4.03, 0.87, 7.36], [2.77, 3.06, 7.36], [1.34, 0.78, 7.51], [-0.08, 3.06, 7.36], [1.34, 3.88, 7.75], [2.6, 1.5, 8.01], [-1.34, 3.99, 8.01], [0.09, 1.5, 8.01], [1.34, 3.88, 9.5], [2.69, 1.55, 9.62], [-1.35, 3.88, 9.62], [-0.0, 1.55, 9.62], [4.03, 0.77, 10.12], [2.68, 3.11, 10.12], [1.34, 0.78, 10.16], [0.01, 3.11, 10.12], [4.03, 0.78, 11.77], [2.69, 3.1, 11.77], [1.34, 0.78, 11.77], [-0.0, 3.1, 11.77], [1.34, 3.88, 12.3], [2.69, 1.55, 12.3], [-1.34, 3.88, 12.3], [-0.0, 1.55, 12.3], [1.34, 3.88, 13.95], [2.69, 1.55, 13.95], [-1.34, 3.88, 13.95], [-0.0, 1.55, 13.95], [4.03, 0.78, 14.49], [2.69, 3.1, 14.49], [1.34, 0.78, 14.49], [-0.0, 3.1, 14.49], [4.03, 0.78, 16.14], [2.69, 3.1, 16.14], [1.34, 0.78, 16.14], [-0.0, 3.1, 16.14], [1.34, 3.88, 16.67], [2.69, 1.55, 16.67], [-1.34, 3.88, 16.67], [-0.0, 1.55, 16.67], [1.34, 3.88, 18.32], [2.69, 1.55, 18.32], [-1.34, 3.88, 18.32], [-0.0, 1.55, 18.32], [4.03, 0.78, 18.85], [2.69, 3.1, 18.85], [1.34, 0.78, 18.85], [-0.0, 3.1, 18.85], [4.03, 0.78, 20.5], [2.69, 3.1, 20.5], [1.34, 0.78, 20.5], [-0.0, 3.1, 20.5], [1.34, 3.88, 21.04], [2.69, 1.55, 21.04], [-1.34, 3.88, 21.04], [-0.0, 1.55, 21.04], [1.34, 3.88, 22.71], [2.69, 1.55, 22.71], [-1.34, 3.88, 22.71], [-0.0, 1.55, 22.71], [4.03, 0.75, 23.24], [2.67, 3.12, 23.24], [1.35, 0.77, 23.11], [0.02, 3.12, 23.24], [4.03, 0.82, 24.9], [2.73, 3.08, 24.9], [1.34, 0.77, 24.84], [-0.04, 3.08, 24.91], [2.72, 1.57, 25.19], [-1.34, 3.84, 25.2], [-0.03, 1.57, 25.19], [-1.33, 2.34, 39.29], [1.36, 2.32, 37.84], [2.69, 0.03, 37.83], [0.04, 0.02, 37.83], [-1.33, 2.33, 36.09], [1.36, 3.89, 35.7], [1.36, 0.78, 35.08], [4.06, 0.79, 33.44], [2.7, 3.11, 33.44], [0.01, 3.11, 33.43], [1.36, 0.78, 31.76], [-1.33, 2.33, 31.26], [1.36, 3.88, 30.48], [-1.33, 3.86, 29.03], [-0.01, 1.56, 29.05], [2.72, 1.56, 29.04], [1.34, 3.88, 26.88], [1.35, 0.78, 27.01]], "relaxed_positions_A": [[-1.34, 2.33, 6.79], [4.03, 0.87, 7.36], [2.77, 3.06, 7.36], [1.34, 0.78, 7.51], [-0.08, 3.06, 7.36], [1.34, 3.88, 7.75], [2.6, 1.5, 8.01], [-1.34, 3.99, 8.01], [0.09, 1.5, 8.01], [1.34, 3.88, 9.5], [2.69, 1.55, 9.62], [-1.35, 3.88, 9.62], [-0.0, 1.55, 9.62], [4.03, 0.77, 10.12], [2.68, 3.11, 10.12], [1.34, 0.78, 10.16], [0.01, 3.11, 10.12], [4.03, 0.78, 11.77], [2.69, 3.1, 11.77], [1.34, 0.78, 11.77], [0.0, 3.1, 11.77], [1.34, 3.88, 12.3], [2.69, 1.55, 12.3], [-1.34, 3.88, 12.3], [0.0, 1.55, 12.3], [1.34, 3.88, 13.95], [2.69, 1.55, 13.95], [-1.34, 3.88, 13.95], [0.0, 1.55, 13.95], [4.03, 0.78, 14.49], [2.69, 3.1, 14.49], [1.34, 0.78, 14.49], [0.0, 3.1, 14.49], [4.03, 0.78, 16.14], [2.69, 3.1, 16.14], [1.34, 0.78, 16.14], [0.0, 3.1, 16.14], [1.34, 3.88, 16.67], [2.69, 1.55, 16.67], [-1.34, 3.88, 16.67], [0.0, 1.55, 16.67], [1.34, 3.88, 18.32], [2.69, 1.55, 18.32], [-1.34, 3.88, 18.32], [0.0, 1.55, 18.32], [4.03, 0.78, 18.85], [2.69, 3.1, 18.85], [1.34, 0.78, 18.85], [0.0, 3.1, 18.85], [4.03, 0.78, 20.5], [2.69, 3.1, 20.5], [1.34, 0.78, 20.5], [0.0, 3.1, 20.5], [1.34, 3.88, 21.04], [2.69, 1.55, 21.04], [-1.34, 3.88, 21.04], [0.0, 1.55, 21.04], [1.35, 3.88, 22.69], [2.69, 1.55, 22.68], [-1.34, 3.88, 22.68], [-0.0, 1.55, 22.68], [4.03, 0.75, 23.26], [2.67, 3.12, 23.26], [1.35, 0.78, 23.13], [0.02, 3.12, 23.26], [4.03, 0.82, 24.89], [2.73, 3.08, 24.89], [1.34, 0.78, 24.78], [-0.04, 3.08, 24.89], [2.71, 1.57, 25.23], [-1.34, 3.85, 25.23], [-0.02, 1.57, 25.23], [-1.35, 2.34, 39.26], [1.34, 2.32, 37.81], [2.67, 0.03, 37.8], [0.02, 0.02, 37.8], [-1.35, 2.33, 36.06], [1.34, 3.88, 35.67], [1.34, 0.78, 35.05], [4.04, 0.78, 33.41], [2.69, 3.11, 33.41], [-0.0, 3.11, 33.41], [1.35, 0.78, 31.77], [-1.34, 2.33, 31.22], [1.34, 3.89, 30.54], [-1.35, 3.88, 29.05], [-0.0, 1.55, 29.05], [2.69, 1.56, 29.05], [1.34, 3.88, 26.91], [1.35, 0.77, 26.96]], "largest_force_eV_per_A": 0.039}, "notes_on_the_results": {"warnings": ["The slab of BeO carries a field, by which its levels are put 1.02 eV higher at the interface than in its middle. The values are less sure for that.", "Alone, the slab of BeO has states deep in its gap, as a face that isn't fully reconstructed does. Its bare levels, the dipole and the work may therefore be far from a real surface's, and so may the line-up where the crystals hardly bond."]}, "run_times": ["structure search with the learned potential PET-MAD and D3 (90 atoms): 396 s on 16 vCPUs (AMD EPYC).", "r²SCAN+rVV10 potentials and edges of a bulk crystal in our DFT code (4 atoms): 3 s on 16 vCPUs (AMD EPYC).", "HSE06 band edges of a bulk crystal in our DFT code (4 atoms): 4 s on 16 vCPUs (AMD EPYC).", "r²SCAN+rVV10 relaxation of a slab in our DFT code (90 atoms): 1,119 s on 16 vCPUs (Intel Xeon).", "r²SCAN+rVV10 single point of a slab in our DFT code, 5 runs (18 to 90 atoms): 66 to 1,183 s each on 16 vCPUs (AMD EPYC, Intel Xeon).", "r²SCAN+rVV10 relaxation of a slab in our DFT code, 2 runs (72 atoms): 28 to 52 s each on 16 vCPUs (AMD EPYC).", "r²SCAN+rVV10 single point of a slab in our DFT code, 2 runs (72 atoms): 45 to 140 s each on 16 vCPUs (AMD EPYC).", "r²SCAN+rVV10 relaxation of a slab in our DFT code, 4 runs (18 to 90 atoms): 68 to 990 s each on 16 vCPUs (AMD EPYC)."]}